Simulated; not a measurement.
{"material": "F-43m ZnTe(100) on Pnma Ba₅P₄(010)", "family": "junctions of semiconductors and insulators", "design": {"substrate": "Ba5P4", "film": "ZnTe", "fit": 1}, "method": "Our DFT code. r²SCAN+rVV10 with PAW at 480 eV and a dipole correction, on two stoichiometric slabs that meet at one interface, in vacuum. A metal's slab is about 12 Å thick, and another's about 18 to 22 Å, or less in the densest crystals. The learned potential PET-MAD, with D3, thins the strained film, relaxes each slab's far face, and searches the placings of a few stored endings. It moves a magnetic metal, and some other magnets, only as a whole, and those thin as a usual metal does. For up to three pairs of endings, DFT then relaxes up to 6 Å on each side of the interface, with the rest of the film rigid, and the same atoms of each slab alone. The values are those of the pair with the highest work of separation less the cost of its two cuts, which is the potential's less what the bare slabs gain in DFT. Band edges are the unstrained bulk crystals' in HSE06, plus spin–orbit shifts from r²SCAN in VASP where an element is as heavy as Cu (in a magnet, only with Se, Br, Te or I). They are lined up by the atoms' potentials in each slab's middle, and followed to the interface along any field there. Where a metal's carriers enter r²SCAN's own bands, they are read just behind the relaxed atoms. The crystals were relaxed once beforehand in VASP's r²SCAN+rVV10, and PET-MAD ranked their faces.", "check_against_measurements": {"summary": "The valence offsets were compared with published measurements on 103 pairs, whatever face was measured, and the conduction offsets on 40, many of them derived from measured gaps. They were 0.91 and 0.93 eV off (root mean square). Half of the valence offsets were within 0.38 eV, but 19 missed by over 1 eV, and the worst by 3.9 eV. Sorted afterwards, those with a face that is said to be made neutral by a partly filled plane, or with a warning of a field, did no better than predicting no change, and those with a gap of over 6 eV were about 1.2 eV off. The work and the dipole are unchecked. About a fifth of the library was added after this comparison: most of its magnets, ordered alloys and semimetals, every crystal of over 24 atoms, and those with Pr, Nd or a noble gas.", "properties": {"valence offset": {"bar": "missed, with a mean error in a change of 0.92 eV, against a bar of 0.35 and 1.76 for predicting no change", "least_change_taken_as_resolved": "0.95 eV"}, "conduction offset": {"bar": "missed, with a mean error in a change of 0.70 eV, against a bar of 0.35 and 1.42 for predicting no change", "least_change_taken_as_resolved": "0.95 eV"}}}, "known_limit": "Our DFT code often warns that a k-mesh, which is shifted off Γ, lacks the crystal's symmetry. For 107 bulk crystals with that warning, the HSE06 gaps were within 0.1 eV of VASP's. Its effect on the slabs is untested.", "no_result": "The band edges of bulk Ba₅P₄ couldn't be calculated, so no DFT was run on the interface. The electrons did not reach self-consistency.", "run_times": ["structure search with the learned potential PET-MAD and D3 (102 atoms): 202 s on 16 vCPUs (Intel Xeon).", "r²SCAN+rVV10 potentials and edges of a bulk crystal in our DFT code, 2 runs (2 to 36 atoms): 4 to 35 s each on 16 vCPUs (AMD EPYC, Intel Xeon).", "HSE06 band edges of a bulk crystal in our DFT code (36 atoms): 22 s on 60 vCPUs (AMD EPYC).", "HSE06 band edges of a bulk crystal in our DFT code (2 atoms): 26 s on 16 vCPUs (Intel Xeon)."]}